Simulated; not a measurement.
{"subject": "Diffusion of F along the Σ5 (310)[001] symmetric tilt boundary of Mo (bcc)", "series": ["Solutes and the host's own atoms diffusing along the Σ5 (310)[001] symmetric tilt boundary of Mo (bcc), in which the moving element changes", "Diffusion of F along grain boundaries of Mo (bcc), in which the boundary changes", "Diffusion of F along the Σ5 (310)[001] symmetric tilt boundary of metals, in which the host changes"], "method": "Plane-wave PAW r²SCAN, at a cutoff of 570 eV, with no spin–orbit coupling, zero-point energy, tunnelling or entropy. The periodic cell has 130 sites and one defect, 9.3 Å from its images. Its size is fixed, as are the atoms at its second boundary, 13.2 Å away. The perfect crystal's cell has 128 sites, and meshes that are about as dense. A learned potential proposed the defect's forms and the hops between them, some of several atoms at once, within about 4.5 Å of the boundary. An optimiser of ours then relaxed on r²SCAN's forces the forms that might be lowest, and the forms and saddles of the lowest routes, aiming at 0.03 eV/Å, on 5 k-points and with a Gaussian smearing of 0.25 eV. Those runs had no spin. Each relaxed hop was traced from end to end, in steps that move no atom by more than about 1 Å, so a short one may have no points but its ends and its top. No frequencies were calculated. Each energy is a single point on 26 k-points, with a search for lower electronic states, extrapolated from a smearing of 0.15 eV. There the program solves a few k-points and interpolates to the rest, and the search's trials take a coarser mesh. The other methods are such single points on r²SCAN's deciding structures, on 26 k-points, scaled to their own volume of Mo: PBEsol (510 eV, lengths × 0.9932) and RPBE (510 eV, lengths × 1.008). Lengths, charges and moments are r²SCAN's. A route is a chain of hops that carries F on without end, at least partly along the named direction, and its migration barrier is its highest point over that defect's lowest form. A guest and its vacancy or extra atom travel together, within about half the cell's width, so routes on which they part are left out. Each activation energy counts from the lowest state in its own cell, so where the boundary binds the mover it can have a higher one than the crystal and still carry more. An activation energy adds the cost of forming that defect from the lowest state of F in the same cell, with the host's atoms taken from or given to the perfect crystal.", "known_errors": "In random cases without a gap, a second search, twice as hard and on another potential, changed the easiest direction's value by 0.03 eV on average (2% of the mean value), and by over 0.1 eV in 4 of 32, and the other direction's by 0.02 eV on average (1% of the mean value), and by over 0.1 eV in 3 of 32. In tests, mostly of metals' grain boundaries, a new search in a cell of about twice the area changed the easiest direction's value by 0.15 eV on average (8% of the mean value), and by over 0.1 eV in 7 of 12, and the other direction's by 0.13 eV on average (6% of the mean value), and by over 0.1 eV in 3 of 11. One ordered boundary or interface at 0 K isn't a real one, which is more disordered and has many routes.", "lab_check": "This sort missed its lab check, of activation energies in metals. Differences between guests in one metal were off by 0.41 eV, or 148% of their measured size. Differences between metals' self-diffusion were off by 0.50 eV, or 54% of their measured size. Most guests' measurements are of the triple product, which includes segregation, and were compared with the route's top over the guest in the perfect crystal. The median of three of our higher-energy boundaries stood for a polycrystal. Each was taken in its easiest direction, though a real polycrystal needs the harder ones too.", "clean_boundary": {"method": "r²SCAN", "crystal": "bcc", "sigma": 5, "disorientation_deg": 36.87, "energy_J_m2": 1.835, "excess_volume_A": 0.24, "work_of_separation_J_m2": 4.91, "roomiest_hole_radius_A": 2.19, "roomiest_hole_radius_in_the_bulk_A": 1.76, "repeat_in_coincidence_cells": 1, "found_by": "A search of 1,734 trials on interatomic potentials, ranked by the learned PET-MAD, varied the grains' slide, the boundary's number of atoms and its repeat, at the crystal's composition. r²SCAN relaxed the lowest candidates, and this is the lowest of those that ended soundly, or the simplest that ties with it."}, "in_the_perfect_crystal": [{"defect": "F on a site", "searched": {"PET-MAD": {"starts": 5, "forms": 1}, "r²SCAN": {"forms": 1}}, "forms": [{"form": "A", "F": {"neighbours_A": {"Mo": [2.16, 2.32, 2.32, 2.33, 2.33]}, "next_atom_beyond_those_A": 3.35, "Voronoi_volume_A3": 14.7, "from_the_nearest_Mo_site_A": 1.08, "Bader_charge_e": -0.79}, "over_the_lowest_form_eV": {"r²SCAN": 0.0}}], "lowest_form_over_the_lowest_state_of_F_here_eV": {"r²SCAN": 0.0, "PBEsol": 0.0, "RPBE": 0.0}}, {"defect": "F in place of Mo, with one Mo vacancy", "not_calculated": "The learned potential put this defect's forms, and any routes that it found, over 1 eV above another's."}, {"defect": "F as an interstitial", "searched": {"PET-MAD": {"starts": 18, "forms": 1, "paths": 12}, "r²SCAN": {"forms": 1, "paths": 4}}, "forms": [{"form": "A", "F": {"neighbours_A": {"Mo": [2.03, 2.03, 2.03, 2.04]}, "next_atom_beyond_those_A": 2.9, "Voronoi_volume_A3": 11.0, "Bader_charge_e": -0.82}, "over_the_lowest_form_eV": {"r²SCAN": 0.0}}], "lowest_form_over_the_lowest_state_of_F_here_eV": {"r²SCAN": 0.35, "PBEsol": 0.41, "RPBE": 0.51}, "main_hops": [{"hop": 1, "between_forms": ["A", "A"], "atoms_that_move_A": [["F", 1.58]], "F_at_the_top": {"neighbours_A": {"Mo": [1.99, 1.99, 2.07, 2.35, 2.36]}, "next_atom_beyond_those_A": 2.78, "Voronoi_volume_A3": 11.0, "Bader_charge_e": -0.83}, "top_over_its_two_ends_eV": {"r²SCAN": [0.22, 0.22]}, "top_over_the_lowest_form_eV": {"r²SCAN": 0.22}}], "lowest_route_in_any_direction": {"hops_in_a_repeat": 2, "repeat_A": 3.15, "highest_hop": 1, "migration_barrier_eV": {"r²SCAN": 0.22, "PBEsol": 0.24, "RPBE": 0.21}}}], "at_the_boundary": [{"defect": "F on a site", "searched": {"PET-MAD": {"starts": 21, "forms": 5}, "r²SCAN": {"forms": 3}}, "forms": [{"form": "A", "F": {"height_A": 0.5, "neighbours_A": {"Mo": [2.19, 2.27, 2.31, 2.39, 2.68, 2.84]}, "next_atom_beyond_those_A": 3.35, "Voronoi_volume_A3": 15.5, "from_the_nearest_Mo_site_A": 1.15, "Bader_charge_e": -0.8}, "over_the_lowest_form_eV": {"r²SCAN": 0.0}}, {"form": "B", "F": {"height_A": 0.19, "neighbours_A": {"Mo": [2.14, 2.22, 2.29]}, "next_atom_beyond_those_A": 2.65, "Voronoi_volume_A3": 16.4, "from_the_nearest_Mo_site_A": 1.06, "Bader_charge_e": -0.79}, "over_the_lowest_form_eV": {"r²SCAN": 0.07}}], "lowest_form_over_the_lowest_state_of_F_here_eV": {"r²SCAN": 0.85, "PBEsol": 0.87, "RPBE": 0.7}}, {"defect": "F in place of Mo, with one Mo vacancy", "not_calculated": "The learned potential put this defect's forms, and any routes that it found, over 1 eV above another's."}, {"defect": "F as an interstitial", "searched": {"PET-MAD": {"starts": 84, "forms": 17, "paths": 169}, "r²SCAN": {"forms": 2, "paths": 3, "further_tops_looked_at": 21}}, "forms": [{"form": "A", "F": {"height_A": 0.0, "neighbours_A": {"Mo": [2.14, 2.14, 2.24, 2.24]}, "next_atom_beyond_those_A": 2.66, "Voronoi_volume_A3": 12.5, "Bader_charge_e": -0.82}, "over_the_lowest_form_eV": {"r²SCAN": 0.0}}, {"form": "B", "F": {"height_A": 0.76, "neighbours_A": {"Mo": [2.16, 2.18, 2.19, 2.27, 2.49]}, "next_atom_beyond_those_A": 2.99, "Voronoi_volume_A3": 13.2, "Bader_charge_e": -0.82}, "host_atoms_well_off_their_sites": 1, "over_the_lowest_form_eV": {"r²SCAN": 0.57}}], "lowest_form_over_the_lowest_state_of_F_here_eV": {"r²SCAN": 0.0, "PBEsol": 0.0, "RPBE": 0.0}, "main_hops": [{"hop": 1, "between_forms": ["A", "A"], "atoms_that_move_A": [["F", 3.16]], "F_at_the_top": {"height_A": 0.0, "neighbours_A": {"Mo": [2.04, 2.06, 2.06]}, "next_atom_beyond_those_A": 2.62, "Voronoi_volume_A3": 13.3, "Bader_charge_e": -0.81}, "top_over_its_two_ends_eV": {"r²SCAN": [0.74, 0.74]}, "top_over_the_lowest_form_eV": {"r²SCAN": 0.74}}, {"hop": 2, "between_forms": ["A", "B"], "atoms_that_move_A": [["F", 2.66], ["Mo", 0.88]], "F_at_the_top": {"height_A": 0.76, "neighbours_A": {"Mo": [2.08, 2.1, 2.22, 2.26]}, "next_atom_beyond_those_A": 2.76, "Voronoi_volume_A3": 13.1, "Bader_charge_e": -0.82}, "top_over_its_two_ends_eV": {"r²SCAN": [0.81, 0.24]}, "top_over_the_lowest_form_eV": {"r²SCAN": 0.81}}, {"hop": 3, "between_forms": ["A", "B"], "atoms_that_move_A": [["F", 2.79], ["Mo", 0.83]], "F_at_the_top": {"height_A": 0.81, "neighbours_A": {"Mo": [2.2, 2.31, 2.31, 2.39, 2.49, 2.57, 2.75]}, "next_atom_beyond_those_A": 3.26, "Voronoi_volume_A3": 13.2, "Bader_charge_e": -0.83}, "top_over_its_two_ends_eV": {"r²SCAN": [0.83, 0.26]}, "top_over_the_lowest_form_eV": {"r²SCAN": 0.83}}], "lowest_route_along_[001]": {"hops_in_a_repeat": 1, "repeat_A": {"[001]": 3.15, "[1-30]": 0.0}, "highest_hop": 1, "migration_barrier_eV": {"r²SCAN": 0.74, "PBEsol": 0.76, "RPBE": 0.68}}, "lowest_route_along_[1-30]": {"hops_in_a_repeat": 2, "repeat_A": {"[001]": 1.58, "[1-30]": 4.98}, "highest_hop": 3, "migration_barrier_eV": {"r²SCAN": 0.83, "PBEsol": 0.76, "RPBE": 0.73}}}], "result": {"in the perfect crystal": {"carried_in_r²SCAN_by": "F as an interstitial", "activation_energy_eV": {"r²SCAN": 0.57, "PBEsol": 0.65, "RPBE": 0.71}}, "along [001]": {"carried_in_r²SCAN_by": "F as an interstitial", "activation_energy_eV": {"r²SCAN": 0.74, "PBEsol": 0.76, "RPBE": 0.68}}, "along [1-30]": {"carried_in_r²SCAN_by": "F as an interstitial", "activation_energy_eV": {"r²SCAN": 0.83, "PBEsol": 0.76, "RPBE": 0.73}}, "segregation_energy_eV_negative_if_bound": {"r²SCAN": -2.37, "PBEsol": -2.3, "RPBE": -2.1}, "easiest_top_over_the_lowest_state_in_the_perfect_crystal_eV": {"r²SCAN": -1.64, "PBEsol": -1.55, "RPBE": -1.42}, "easiest_direction_less_the_perfect_crystal_eV": {"r²SCAN": 0.17, "PBEsol": 0.1, "RPBE": -0.03}, "agreement": "In r²SCAN and PBEsol the activation energy is higher along the boundary. In RPBE the difference is within 0.05 eV of zero. They span 0.20 eV, or 118% of the largest.", "with_the_segregation_energy_counted": {"about": "That difference plus the segregation energy is the change in the activation energy of the flux of F, while it's dilute and in equilibrium with the perfect crystal. A strongly bound one soon fills its sites, and then gains less.", "easiest_direction_less_the_perfect_crystal_eV": {"r²SCAN": -2.2, "PBEsol": -2.2, "RPBE": -2.14}, "agreement": "The methods agree on the sign. In r²SCAN, PBEsol and RPBE that flux has a lower activation energy along the boundary. They span 0.06 eV, or 3% of the largest."}, "log10_rates": {"about": "The common logarithm of (kT/h) exp(−E/kT), per second, with that activation energy as E. The prefactor is assumed, and entropies and correlation are left out, so it may be off by a few powers of ten.", "at_100_C": {"easiest direction": {"r²SCAN": 2.9, "PBEsol": 2.6, "RPBE": 3.7, "spread": 1.1}, "perfect crystal": {"r²SCAN": 5.2, "PBEsol": 4.1, "RPBE": 3.3, "spread": 1.9}}, "at_400_C": {"easiest direction": {"r²SCAN": 7.6, "PBEsol": 7.5, "RPBE": 8.1, "spread": 0.6}, "perfect crystal": {"r²SCAN": 8.9, "PBEsol": 8.3, "RPBE": 7.8, "spread": 1.1}}}}, "structures": {"of": "F as an interstitial, at the boundary, relaxed in r²SCAN", "cell_A": [[7.8769, 4.9818, 0.0], [-7.8769, 4.9818, 0.0], [0.0, 0.0, 26.3914]], "boundary_at_z_A": 13.2, "symbols": "Mo Mo Mo Mo Mo Mo Mo Mo Mo Mo Mo Mo Mo Mo Mo Mo Mo Mo Mo Mo Mo Mo Mo Mo Mo Mo Mo Mo Mo Mo Mo Mo Mo Mo Mo Mo Mo Mo Mo Mo Mo Mo Mo Mo Mo Mo Mo Mo Mo Mo Mo Mo Mo Mo Mo Mo Mo Mo Mo Mo Mo Mo Mo Mo Mo Mo Mo Mo Mo Mo Mo Mo Mo Mo Mo Mo Mo Mo Mo Mo Mo Mo Mo Mo Mo Mo Mo Mo Mo Mo Mo Mo Mo Mo Mo Mo Mo Mo Mo Mo Mo Mo Mo Mo Mo Mo Mo Mo Mo Mo Mo Mo Mo Mo Mo Mo Mo Mo Mo Mo Mo Mo Mo Mo Mo Mo Mo Mo Mo Mo F", "lowest_form_A": [[-3.15, 9.43, 0.0], [-3.57, 6.48, 1.19], [-2.73, 6.48, 25.2], [0.0, 9.43, 0.0], [-0.42, 6.48, 1.19], [0.42, 6.48, 25.2], [1.58, 4.44, 0.0], [1.15, 1.5, 1.19], [2.0, 1.5, 25.2], [3.15, 9.43, 0.0], [2.73, 6.48, 1.19], [3.57, 6.48, 25.2], [6.3, 9.43, 0.0], [5.88, 6.48, 1.19], [6.72, 6.48, 25.2], [-1.9, 8.48, 2.11], [-1.92, 5.47, 3.1], [-3.49, 7.48, 4.11], [-1.91, 9.46, 5.09], [-1.92, 6.47, 6.08], [-3.49, 8.47, 7.09], [-3.49, 5.48, 8.07], [-1.92, 7.46, 9.06], [-0.35, 9.47, 10.07], [-3.5, 6.45, 10.98], [-1.94, 8.51, 11.95], [-1.28, 5.46, 13.32], [-1.12, 8.5, 14.4], [-2.8, 6.45, 15.41], [-2.8, 9.48, 16.32], [-1.24, 7.46, 17.32], [-2.81, 5.47, 18.33], [-2.81, 8.47, 19.3], [-1.24, 6.48, 20.31], [-1.24, 9.46, 21.3], [-2.81, 7.48, 22.28], [-4.38, 5.47, 23.29], [-1.25, 8.48, 24.29], [1.25, 8.48, 2.11], [1.23, 5.47, 3.1], [-0.34, 7.48, 4.11], [1.24, 9.46, 5.09], [1.24, 6.48, 6.08], [-0.34, 8.47, 7.08], [-0.34, 5.48, 8.07], [1.23, 7.46, 9.05], [2.78, 9.46, 10.06], [-0.32, 6.45, 11.05], [1.13, 8.43, 12.0], [1.63, 5.57, 13.22], [1.99, 8.46, 14.41], [0.35, 6.47, 15.34], [0.34, 9.47, 16.33], [1.92, 7.47, 17.34], [0.34, 5.48, 18.32], [0.35, 8.48, 19.31], [1.92, 6.47, 20.31], [1.92, 9.46, 21.3], [0.34, 7.48, 22.29], [-1.23, 5.47, 23.29], [1.9, 8.48, 24.29], [2.83, 3.5, 2.11], [2.81, 0.49, 3.1], [1.24, 2.5, 4.11], [2.81, 4.48, 5.09], [2.81, 1.49, 6.08], [1.23, 3.5, 7.08], [1.23, 0.5, 8.07], [2.81, 2.48, 9.07], [4.38, 4.5, 10.07], [1.23, 1.48, 11.05], [2.7, 3.52, 11.99], [2.86, 0.47, 13.07], [3.52, 3.53, 14.44], [1.9, 1.47, 15.35], [1.93, 4.49, 16.32], [3.5, 2.48, 17.34], [1.92, 0.5, 18.32], [1.92, 3.49, 19.31], [3.49, 1.49, 20.32], [3.49, 4.48, 21.3], [1.91, 2.5, 22.28], [0.34, 0.49, 23.29], [3.47, 3.5, 24.29], [4.41, 8.48, 2.11], [4.38, 5.47, 3.1], [2.82, 7.48, 4.11], [4.39, 9.46, 5.09], [4.38, 6.47, 6.08], [2.81, 8.47, 7.08], [2.81, 5.48, 8.08], [4.38, 7.47, 9.06], [5.94, 9.48, 10.09], [2.82, 6.47, 11.06], [4.28, 8.44, 12.01], [4.73, 5.5, 13.2], [5.18, 8.43, 14.39], [3.5, 6.47, 15.33], [3.51, 9.48, 16.31], [5.07, 7.47, 17.34], [3.5, 5.48, 18.32], [3.5, 8.47, 19.3], [5.07, 6.47, 20.31], [5.07, 9.46, 21.3], [3.49, 7.48, 22.28], [1.92, 5.47, 23.29], [5.05, 8.48, 24.29], [7.56, 8.48, 2.11], [7.53, 5.47, 3.1], [5.96, 7.48, 4.11], [7.54, 9.46, 5.09], [7.54, 6.47, 6.08], [5.96, 8.47, 7.09], [5.96, 5.48, 8.08], [7.54, 7.47, 9.06], [9.11, 9.47, 10.06], [5.96, 6.47, 11.06], [7.46, 8.46, 11.99], [7.83, 5.57, 13.17], [8.32, 8.43, 14.4], [6.64, 6.47, 15.34], [6.67, 9.47, 16.34], [8.22, 7.46, 17.34], [6.65, 5.48, 18.32], [6.64, 8.47, 19.31], [8.22, 6.47, 20.31], [8.22, 9.46, 21.3], [6.64, 7.48, 22.29], [5.07, 5.47, 23.29], [8.2, 8.48, 24.29], [4.73, 1.52, 13.2]], "top_of_the_easiest_route_A": [[-3.15, 9.43, 0.0], [-3.57, 6.48, 1.19], [-2.73, 6.48, 25.2], [0.0, 9.43, 0.0], [-0.42, 6.48, 1.19], [0.42, 6.48, 25.2], [1.58, 4.44, 0.0], [1.15, 1.5, 1.19], [2.0, 1.5, 25.2], [3.15, 9.43, 0.0], [2.73, 6.48, 1.19], [3.57, 6.48, 25.2], [6.3, 9.43, 0.0], [5.88, 6.48, 1.19], [6.72, 6.48, 25.2], [-1.88, 8.48, 2.1], [-1.9, 5.47, 3.1], [-3.46, 7.48, 4.1], [-1.88, 9.46, 5.08], [-1.88, 6.48, 6.08], [-3.45, 8.47, 7.08], [-3.45, 5.48, 8.07], [-1.86, 7.46, 9.06], [-0.29, 9.47, 10.07], [-3.41, 6.43, 11.04], [-1.92, 8.47, 11.95], [-1.56, 5.49, 13.19], [-1.23, 8.44, 14.39], [-2.87, 6.46, 15.35], [-2.85, 9.49, 16.34], [-1.29, 7.46, 17.33], [-2.86, 5.48, 18.32], [-2.85, 8.47, 19.31], [-1.27, 6.48, 20.32], [-1.27, 9.46, 21.31], [-2.84, 7.48, 22.29], [-4.4, 5.47, 23.29], [-1.27, 8.48, 24.29], [1.27, 8.48, 2.1], [1.25, 5.47, 3.1], [-0.31, 7.48, 4.1], [1.27, 9.47, 5.08], [1.27, 6.47, 6.07], [-0.3, 8.48, 7.08], [-0.3, 5.49, 8.07], [1.28, 7.48, 9.05], [2.86, 9.48, 10.05], [-0.28, 6.47, 11.09], [1.25, 8.44, 11.99], [1.55, 5.54, 13.21], [1.86, 8.37, 14.48], [0.26, 6.45, 15.34], [0.28, 9.48, 16.33], [1.86, 7.47, 17.37], [0.29, 5.48, 18.33], [0.3, 8.48, 19.32], [1.88, 6.47, 20.33], [1.88, 9.46, 21.31], [0.31, 7.48, 22.29], [-1.25, 5.47, 23.29], [1.88, 8.48, 24.29], [2.84, 3.5, 2.1], [2.82, 0.49, 3.1], [1.26, 2.5, 4.1], [2.84, 4.48, 5.08], [2.85, 1.49, 6.07], [1.27, 3.49, 7.08], [1.29, 0.5, 8.07], [2.86, 2.48, 9.05], [4.44, 4.5, 10.03], [1.29, 1.48, 11.05], [2.84, 3.68, 11.84], [3.16, 0.12, 13.2], [3.47, 3.68, 14.55], [1.84, 1.45, 15.36], [1.86, 4.5, 16.36], [3.44, 2.48, 17.34], [1.87, 0.5, 18.32], [1.87, 3.49, 19.31], [3.45, 1.49, 20.32], [3.46, 4.48, 21.31], [1.89, 2.5, 22.29], [0.32, 0.49, 23.29], [3.46, 3.5, 24.29], [4.42, 8.48, 2.1], [4.4, 5.47, 3.1], [2.84, 7.48, 4.1], [4.42, 9.46, 5.08], [4.42, 6.47, 6.06], [2.85, 8.48, 7.08], [2.86, 5.49, 8.06], [4.44, 7.47, 9.02], [6.02, 9.48, 10.06], [2.87, 6.5, 11.02], [4.44, 8.37, 11.91], [4.76, 5.54, 13.18], [5.05, 8.43, 14.41], [3.44, 6.49, 15.37], [3.44, 9.48, 16.35], [5.02, 7.47, 17.34], [3.44, 5.49, 18.34], [3.45, 8.48, 19.32], [5.03, 6.47, 20.32], [5.04, 9.46, 21.31], [3.46, 7.48, 22.29], [1.9, 5.47, 23.3], [5.04, 8.48, 24.29], [7.57, 8.48, 2.1], [7.55, 5.47, 3.1], [5.99, 7.48, 4.1], [7.57, 9.46, 5.08], [7.57, 6.48, 6.08], [6.0, 8.48, 7.08], [6.02, 5.48, 8.06], [7.6, 7.46, 9.06], [9.15, 9.49, 10.05], [6.04, 6.45, 11.05], [7.53, 8.44, 12.0], [7.87, 5.49, 13.2], [8.23, 8.46, 14.44], [6.58, 6.46, 15.3], [6.59, 9.47, 16.32], [8.17, 7.46, 17.34], [6.6, 5.49, 18.33], [6.6, 8.48, 19.31], [8.18, 6.48, 20.32], [8.19, 9.46, 21.31], [6.61, 7.48, 22.29], [5.05, 5.47, 23.29], [8.19, 8.48, 24.29], [3.14, 2.16, 13.19]]}, "run_times": ["search for forms and paths on the learned potential PET-MAD, 18 runs (127 to 131 atoms): 2 to 1,105 s each on 8 vCPUs (AMD EPYC, Intel Xeon).", "search for forms and paths on the learned potential PET-MAD, 2 runs (129 to 131 atoms): 688 to 4,916 s each on 16 vCPUs (AMD EPYC).", "r²SCAN relaxations of forms, paths and saddles in the DFT code, 22 runs (128 to 131 atoms): 167 to 2,400 s each on 16 vCPUs (AMD EPYC).", "r²SCAN single point, with a search for lower electronic states, in the DFT code, 3 runs (128 to 130 atoms): 310 to 968 s each on 16 vCPUs (AMD EPYC).", "PBEsol stresses of the perfect crystal, for its lattice, in the DFT code (1 atoms): 5 s on 16 vCPUs (AMD EPYC).", "PBEsol single point, with a search for lower electronic states, in the DFT code, 4 runs (130 to 131 atoms): 25 to 38 s each on one H100.", "RPBE stresses of the perfect crystal, for its lattice, in the DFT code (1 atoms): 4 s on 16 vCPUs (AMD EPYC).", "RPBE single point, with a search for lower electronic states, in the DFT code, 8 runs (128 to 131 atoms): 16 to 30 s each on one H200.", "r²SCAN single point, with a search for lower electronic states, in the DFT code, 3 runs (130 to 131 atoms): 55 to 58 s each on one H100.", "r²SCAN single point, with a search for lower electronic states, in the DFT code, 6 runs (128 to 131 atoms): 37 to 54 s each on one H200.", "PBEsol single point, with a search for lower electronic states, in the DFT code, 5 runs (128 to 131 atoms): 23 to 32 s each on one H200.", "RPBE single point, with a search for lower electronic states, in the DFT code (131 atoms): 32 s on one H100.", "r²SCAN relaxations of forms, paths and saddles in the DFT code, in which at least one calculation stopped for want of memory, 5 runs: 123 to 433 s each on 8 vCPUs (AMD EPYC).", "r²SCAN relaxations of forms, paths and saddles in the DFT code (129 atoms): 398 s on 32 vCPUs (AMD EPYC).", "PBEsol single point, with a search for lower electronic states, in the DFT code (128 atoms): 219 s on 16 vCPUs (AMD EPYC).", "RPBE single point, with a search for lower electronic states, in the DFT code (128 atoms): 174 s on 16 vCPUs (AMD EPYC)."]}